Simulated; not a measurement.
{"property": "local vibrational modes of a defect", "host": "wurtzite GaN", "formula": "GaN", "defect": "an interstitial F", "symbol": "F_i", "charge": "+1", "space_group_of_the_host": "P6_3mc", "series": ["Local modes of an interstitial atom in wurtzite GaN", "Local modes of F_i in wurtzite GaN, by charge", "Local modes of F_i(+1) across hosts"], "method": "Every value is calculated by DFT, and not measured, in the plane-wave PAW program VASP 6.6.1, and is in the meta-GGA r²SCAN unless it's under another method's name. The cell has 72 sites, on the lattice of r²SCAN in our DFT code, with one mean-value k-point, a cutoff of 500 eV and the PAW files F_GW_new, Ga_d_GW and N_GW_new. Its charge has a uniform background, and its forces no correction for that. Each run began with a rough one in PBEsol, from neutral atoms, whose mismatch in charge can set off a BRMIX warning there. The form and spin that it starts from were the lowest at this charge in HSE06, in a search of many sites, shapes and spins in our DFT code, on an earlier build, in which this charge is stable for some Fermi levels. That leaves out states whose carrier spreads into the host's bands. Such a search misses a lower form in about 4% of cases. r²SCAN relaxed that start, and moved the light atom (F#1) by ±0.02 Å along three axes. The other force constants began as the perfect supercell's in r²SCAN, with guessed springs for new bonds. Those that a local mode needs were then calculated, by further moves along it, until at least 95% of it lay along calculated moves. That analysis is by our own code. To compare methods, the screened hybrid HSE06 and the GGAs PBEsol and RPBE were each set to relax the defect in that cell, and to move it there along the highest of those modes, up to three (only the highest of a degenerate set), allowing for a small change in their shape. All keep that one lattice. Each method's own would change its values. There is no dispersion term, spin–orbit coupling, temperature or zero-point expansion of the lattice.", "lab_check": "For modes of heavier atoms, r²SCAN passed a check against 45 measured lines in semiconductors, with none in an oxide. It found no mode for one. Its harmonic values of the rest were 2.0% off on average and 9% at worst, and its changes between defects in one host were 8% off, with the right sign in 269 of the 270 that were over 3%. HSE06 was about 2% off, and PBEsol and RPBE 3 to 4% too low. Over both H and heavier atoms, 45 isotope shifts were 4.6% off. Most of the measured lines were read in abstracts, reviews and tables, and no mode in a gap of the host's bands was among them.", "known_error": "In 95 defects in oxides, nitrides and other crystals with wide gaps, a cell of about twice this size changed local modes by 0.5% on average and 2.6% at most, but for one that relaxed otherwise. A 2×2×2 k-mesh changed those of about 120 defects by 0.2% on average and 3% at most. Harder PAW files at 950 eV changed 115 defects' modes by 0.5% on average and 7% at most. Moving every atom changed three defects' by at most 0.2%. A mode near a band's edge can count as local in one cell and not in another, and one can be missed if it's weakly localised, above all in a gap, or if it lies mostly on a displaced neighbour. Under 1,000 cm⁻¹ HSE06's values, which come from its forces, are now and then rough. ", "definitions": "A local mode here lies outside the perfect crystal's phonon bands (over 1% above their top, or in a gap and 2.5% clear of them), and has at least 30% of its kinetic energy on the light atoms and their neighbours. The defect's other atoms may have modes of their own, which are given apart, and only where they were calculated and lie over 2% above the bands. The point group is that of the atoms within about 3 Å of the defect, to 0.05 Å. Modes that it makes degenerate are given as one, at their mean, since the cell's shape and its k-points can split them, and can lower the point group too. Wavenumbers are harmonic unless they're called anharmonic, and are for each element's commonest isotope. Whether a mode shows in infrared absorption or Raman scattering isn't calculated. A light atom's force constants and own wavenumbers are with every other atom held, along its three principal axes, and aren't lines of a spectrum. Its quartiles are those of the wavenumbers among which its kinetic energy along that axis is shared once all atoms move. Inside the host's bands these are rough, since they rest mostly on the perfect crystal's force constants, and are no sharp lines. A small v is a vacancy.", "structure_in_r²SCAN": {"shape": "One F lies 0.99 Å from a 4-fold site of N, with 1 N at 1.52 Å and 1 Ga at 1.92 Å. Of the host's other atoms, these have drawn apart: Ga–N from 1.95 to 3.28 Å.", "point_group": "C1", "atoms_Å": {"F#1": "0.000 0.000 0.000", "N#2": "-0.515 -0.028 1.426", "Ga#3": "-0.511 -0.044 -1.851", "N#4": "1.149 -1.005 -1.900"}, "largest_force_left_eV/Å": 0.006}, "electrons_in_r²SCAN": {"net_spin_μB": 0, "least_gap_within_one_spin_at_the_k_point_eV": 3.05, "energies_of_other_net_spins_above_it_unrelaxed_eV": {"2 μB": 3.19}}, "top_of_the_host's_phonon_bands_in_r²SCAN": "742 cm⁻¹, from the force constants of a perfect cell of 156 sites. Those lack the long-range field of the longest longitudinal optical waves, which may lie higher, or in a gap. Without that field a gap among the optical bands can also close, and a mode in it then isn't listed.", "local_modes": [{"r²SCAN_wavenumber_cm⁻¹": 777, "degeneracy": 1, "lies": "5% above the host's phonon bands, but so near them that the longest longitudinal optical waves, which the cell lacks, may reach it", "motion": "It mainly stretches N#2–F#1.", "shares_of_its_kinetic_energy": {"F#1": 0.47, "N#2": 0.32, "N#4": 0.09}, "moves_for_a_longest_of_1": {"F#1": "0.17 0.01 -0.99", "N#2": "-0.45 -0.02 0.85", "N#4": "-0.29 0.24 0.32"}, "changes_of_bonds_with_those_moves": {"F#1–N#2": 1.93, "F#1–Ga#3": -0.92}, "direction_of_F#1's_move": "10° from the c axis", "isotopes_in_r²SCAN": [{"change": "¹⁵N in place of ¹⁴N at N#2", "wavenumber_cm⁻¹": 769, "shift_cm⁻¹": -7.9}], "by_method_cm⁻¹": {"r²SCAN": 777, "HSE06": 887, "PBEsol": 748, "RPBE": 740}, "methods'_range_as_%_of_their_mean": 18.6}, {"r²SCAN_wavenumber_cm⁻¹": 422, "degeneracy": 1, "lies": "in the gap between the host's phonon bands, from 342 to 538 cm⁻¹", "shares_of_its_kinetic_energy": {"N#2": 0.39, "F#1": 0.38, "Ga#3": 0.13}, "moves_for_a_longest_of_1": {"F#1": "0.36 0.02 0.76", "N#2": "-0.09 0.00 1.00", "Ga#3": "-0.08 -0.01 -0.24", "N#4": "-0.11 0.06 0.11"}, "changes_of_bonds_with_those_moves": {"F#1–N#2": 0.37, "F#1–Ga#3": 1.09}, "direction_of_F#1's_move": "25° from the c axis", "isotopes_in_r²SCAN": [{"change": "¹⁵N in place of ¹⁴N at N#2", "wavenumber_cm⁻¹": 416, "shift_cm⁻¹": -5.8}], "by_method_cm⁻¹": {"r²SCAN": 422, "HSE06": 425, "PBEsol": 410, "RPBE": 406}, "methods'_range_as_%_of_their_mean": 4.6}], "light_atoms_in_r²SCAN": [{"atom": "F#1", "neighbours_Å": {"N#2": 1.517, "Ga#3": 1.92}, "angle_between_them_°": 145, "principal_axes": [{"axis": "-0.09 0.00 1.00", "force_constant_eV/Å²": 27.5, "own_wavenumber_cm⁻¹": 628, "quartiles_cm⁻¹": [420, 690, 780]}, {"axis": "0.99 -0.04 0.09", "force_constant_eV/Å²": 4.68, "own_wavenumber_cm⁻¹": 259, "quartiles_cm⁻¹": [170, 220, 270]}, {"axis": "-0.04 -1.00 -0.01", "force_constant_eV/Å²": 0.74, "own_wavenumber_cm⁻¹": 103, "quartiles_cm⁻¹": [40, 40, 40]}]}], "bonds_by_method_Å": {"F#1–N#2": {"r²SCAN": 1.517, "HSE06": 1.467, "PBEsol": 1.513, "RPBE": 1.53}}, "host_crystal": {"primitive_cell_Å": ["3.1839 0.0000 0.0000", "-1.5920 2.7574 0.0000", "0.0000 0.0000 5.1846"], "supercell_matrices": {"72 sites": [[-2, 1, 1], [2, -1, 1], [3, 3, 1]]}}, "run_times": ["r²SCAN relaxation, force constants and local modes, in VASP, in the small cell (73 atoms): 4,326 s on 16 vCPUs (Intel Xeon).", "HSE06 relaxation and displacements, in VASP, in the small cell (73 atoms): 2,104 s on 32 vCPUs (AMD EPYC).", "PBEsol relaxation and displacements, in VASP, in the small cell (73 atoms): 767 s on 16 vCPUs (AMD EPYC).", "RPBE relaxation and displacements, in VASP, in the small cell (73 atoms): 562 s on 16 vCPUs (Intel Xeon).", "r²SCAN single point at another spin, in VASP, in the small cell (73 atoms): 180 s on 16 vCPUs (Intel Xeon)."]}